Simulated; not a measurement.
{"property": "local vibrational modes of a defect", "host": "orthorhombic Si₂N₂O", "formula": "Si2N2O", "defect": "Al on a site of Si paired with a vacancy of N", "symbol": "Al_Si–v_N", "charge": "0", "space_group_of_the_host": "Cmc2_1", "series": ["Local modes of Al on a site of Si paired with another defect, in orthorhombic Si₂N₂O", "Local modes of Al_Si–v_N in orthorhombic Si₂N₂O, by charge", "Local modes of Al_Si–v_N(0) across hosts"], "method": "Every value is calculated by DFT, and not measured, in the plane-wave PAW program VASP 6.6.1, and is in the meta-GGA r²SCAN unless it's under another method's name. The cell has 80 sites, on the lattice of r²SCAN in our DFT code, with one mean-value k-point, a cutoff of 500 eV and the PAW files Al, N_GW_new, O_GW_new and Si. Each run began with a rough one in PBEsol. The form and spin that it starts from were the lowest at this charge in HSE06, in a search of many sites, shapes and spins in our DFT code, on an earlier build, in which this charge is stable for some Fermi levels. That leaves out states whose carrier spreads into the host's bands. Such a search misses a lower form in about 4% of cases. r²SCAN relaxed that start, and moved the light atom (Al#1) by ±0.02 Å along three axes. The other force constants began as the perfect supercell's in r²SCAN, with guessed springs for new bonds. Those that a local mode needs were then calculated, by further moves along it, until at least 95% of it lay along calculated moves. That analysis is by our own code. To compare methods, the screened hybrid HSE06 and the GGAs PBEsol and RPBE were each set to relax the defect in that cell, and to move one light atom there along its stiffest axis. All keep that one lattice. Each method's own would change its values. There is no dispersion term, spin–orbit coupling, temperature or zero-point expansion of the lattice.", "lab_check": "For modes of heavier atoms, r²SCAN passed a check against 45 measured lines in semiconductors, with none in an oxide. It found no mode for one. Its harmonic values of the rest were 2.0% off on average and 9% at worst, and its changes between defects in one host were 8% off, with the right sign in 269 of the 270 that were over 3%. HSE06 was about 2% off, and PBEsol and RPBE 3 to 4% too low. Over both H and heavier atoms, 45 isotope shifts were 4.6% off. Most of the measured lines were read in abstracts, reviews and tables, and no mode in a gap of the host's bands was among them.", "known_error": "In 95 defects in oxides, nitrides and other crystals with wide gaps, a cell of about twice this size changed local modes by 0.5% on average and 2.6% at most, but for one that relaxed otherwise. A 2×2×2 k-mesh changed those of about 120 defects by 0.2% on average and 3% at most. Harder PAW files at 950 eV changed 115 defects' modes by 0.5% on average and 7% at most. Moving every atom changed three defects' by at most 0.2%. A mode near a band's edge can count as local in one cell and not in another, and one can be missed if it's weakly localised, above all in a gap, or if it lies mostly on a displaced neighbour. Under 1,000 cm⁻¹ HSE06's values, which come from its forces, are now and then rough. ", "definitions": "A local mode here lies outside the perfect crystal's phonon bands (over 1% above their top, or in a gap and 2.5% clear of them), and has at least 30% of its kinetic energy on the light atoms and their neighbours. The defect's other atoms may have modes of their own, which are given apart, and only where they were calculated and lie over 2% above the bands. The point group is that of the atoms within about 3 Å of the defect, to 0.05 Å. Modes that it makes degenerate are given as one, at their mean, since the cell's shape and its k-points can split them, and can lower the point group too. Wavenumbers are harmonic unless they're called anharmonic, and are for each element's commonest isotope. Whether a mode shows in infrared absorption or Raman scattering isn't calculated. A light atom's force constants and own wavenumbers are with every other atom held, along its three principal axes, and aren't lines of a spectrum. Its quartiles are those of the wavenumbers among which its kinetic energy along that axis is shared once all atoms move. Inside the host's bands these are rough, since they rest mostly on the perfect crystal's force constants, and are no sharp lines. A small v is a vacancy.", "structure_in_r²SCAN": {"shape": "One Al lies on a 4-fold site of Si, with 1 O at 1.68 Å and 2 N at 1.78 Å. A 3-fold site of N is empty, 1.99 Å from the Al.", "point_group": "C1", "atoms_Å": {"Al#1": "0.000 0.000 0.000", "O#2": "-1.613 -0.078 0.449", "N#3": "1.158 -1.052 0.856", "N#4": "0.469 0.397 -1.675"}, "largest_force_left_eV/Å": 0.003}, "electrons_in_r²SCAN": {"net_spin_μB": 0, "least_gap_within_one_spin_at_the_k_point_eV": 4.41, "energies_of_other_net_spins_above_it_unrelaxed_eV": {"2 μB": 3.95}}, "top_of_the_host's_phonon_bands_in_r²SCAN": "1209 cm⁻¹, from the force constants of a perfect cell of 160 sites. Those lack the long-range field of the longest longitudinal optical waves, which may lie higher, or in a gap. Without that field a gap among the optical bands can also close, and a mode in it then isn't listed.", "local_modes": "In r²SCAN none was found about Al#1, whose motion is shared among the host's own modes, or only weakly localised.", "light_atoms_in_r²SCAN": [{"atom": "Al#1", "neighbours_Å": {"O#2": 1.676, "N#3": 1.783, "N#4": 1.784}, "principal_axes": [{"axis": "-0.94 0.09 0.33", "force_constant_eV/Å²": 41.3, "own_wavenumber_cm⁻¹": 645, "quartiles_cm⁻¹": [280, 580, 730]}, {"axis": "0.24 -0.50 0.83", "force_constant_eV/Å²": 32.6, "own_wavenumber_cm⁻¹": 573, "quartiles_cm⁻¹": [320, 450, 670]}, {"axis": "0.24 0.86 0.45", "force_constant_eV/Å²": 4.36, "own_wavenumber_cm⁻¹": 210, "quartiles_cm⁻¹": [100, 120, 180]}]}], "own_wavenumber_of_Al#1_along_its_stiffest_axis": {"by_method_cm⁻¹": {"r²SCAN": 645, "HSE06": 656, "PBEsol": 624, "RPBE": 619}, "methods'_range_as_%_of_their_mean": 5.9}, "bonds_by_method_Å": {"Al#1–O#2": {"r²SCAN": 1.676, "HSE06": 1.669, "PBEsol": 1.686, "RPBE": 1.692}}, "host_crystal": {"primitive_cell_Å": ["0.0000 0.0000 4.8559", "4.4423 2.7505 0.0000", "-4.4423 2.7505 0.0000"], "supercell_matrices": {"80 sites": [[0, 2, 0], [1, -1, -2], [-2, 1, 0]]}}, "run_times": ["r²SCAN relaxation, force constants and local modes, in VASP, in the small cell (79 atoms): 1,330 s on 16 vCPUs (AMD EPYC).", "HSE06 relaxation and displacements, in VASP, in the small cell (79 atoms): 1,112 s on 32 vCPUs (Intel Xeon).", "PBEsol relaxation and displacements, in VASP, in the small cell (79 atoms): 272 s on 16 vCPUs (AMD EPYC).", "RPBE relaxation and displacements, in VASP, in the small cell (79 atoms): 366 s on 16 vCPUs (Intel Xeon).", "r²SCAN single point at another spin, in VASP, in the small cell (79 atoms): 130 s on 16 vCPUs (AMD EPYC)."]}